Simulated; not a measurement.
{"formula": "Sc4NiAl12", "space_group": "Im-3m", "property": "orbital make-up of the electronic states", "method": {"name": "r²SCAN, with Löwdin's projections of the states", "program": "our DFT code", "known_error": "In our tests on 61 crystals, our DFT code and VASP agreed within 0.05 eV on a centre and 1 point on a share nine times in ten, but another choice of orbitals often changes a share by 10 to 60% of itself, and typically moves a centre by 0.1 eV, or by 0.3 for an early metal's d and 0.7 for a metal's p."}, "notes": ["Our DFT code projects the states on free atoms' orbitals, made orthogonal by Löwdin's method, and our own script averages over energy, so counts and shares are approximate.", "A shell's centre is the mean energy of the middle 80% of its filled states, over all its element's atoms, and its marks are the means around their 10% and 90% points. Its count includes its share of the bonds, so a formally empty shell has one too.", "Energies are from the Fermi level, and states are counted down to −12 eV, or −17 for Sc 3d and Al 3p. A shell may have gaps between its marks, so its centre is a mean and needn't be a level. Weight in a distant band can pull a mark far out, and the centre too.", "Densities of states are of both spins, and are converged to about 5%, except beside narrow peaks and in dips. Those at the Fermi level are averaged over about 0.1 eV, so beside a steep edge they take in its tail.", "The rest of the states lies in shells that aren't named, such as most elements' outer s, or in no orbital, as between the atoms. Most metals' empty p shells aren't projected on, so their neighbours' counts and shares take in part of that weight.", "The d shell of Sc is wide enough to take in part of the neighbours' states, so its weight in the filled states and at the Fermi level can be too high."], "structure": {"cell": {"a": 8.296}, "sites": [["Sc", "8c", 0.25, 0.25, 0.25], ["Ni", "2a", 0, 0, 0], ["Al", "12d", 0.25, 0, 0.5], ["Al", "12e", 0.2806, 0, 0]], "relaxed_in": "r²SCAN", "starting_structure": "a guess, made by putting other elements into a known structure and scaling its cell"}, "values": {"filled_shells": {"Sc 3d": {"electrons_per_atom": 2.1, "centre_eV": -2.16, "lower_mark_eV": -5.3, "upper_mark_eV": -0.5}, "Ni 3d": {"electrons_per_atom": 9.0, "centre_eV": -3.0, "lower_mark_eV": -3.9, "upper_mark_eV": -1.7}, "Al 3p": {"electrons_per_atom": 2.2, "centre_eV": -3.73, "lower_mark_eV": -7.8, "upper_mark_eV": -1.1}}, "states_at_the_fermi_level_per_eV_per_atom": 0.29, "mean_states_per_eV_per_atom_in_ranges_from_the_fermi_level": {"−1.5 to 0 eV": 0.36, "−0.3 to 0 eV": 0.25, "0 to 0.3 eV": 0.29, "0 to 1.5 eV": 0.46}, "shares_at_the_fermi_level_percent": {"Sc 3d": 44, "Al 3p": 35, "Ni 3d": 4, "the rest": 17}, "states_at_the_fermi_level_per_eV_per_atom_of_its_element": {"Sc 3d": 0.54, "Ni 3d": 0.2, "Al 3p": 0.14}}, "ground_state": {"method": "r²SCAN", "program": "our DFT code", "energy_above_hull_meV_per_atom": 27, "magnetic_order": "none"}, "notes_on_the_results": {"notes": ["Within 1.5 eV of the Fermi level the density of states, per eV and atom and averaged over about 0.1 eV, is highest (0.84) at the upper end of that range. Within 1.5 eV of the Fermi level it is lowest (0.24) at −0.15 eV."]}, "run_times": {"this_property": ["Our DFT code, r²SCAN single point with density of states (17 atoms, 6×6×6 k-mesh, 11×11×11 k-mesh for the density of states): 11 s on 16 vCPUs (AMD EPYC)."]}}